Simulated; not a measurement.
{"reaction": "Ru(CH3O)F4 + CH3OH → Ru(CH3O)2F3 + HF", "what": "Protolysis in the gas: the CH3O of CH3OH takes the place of F on Ru, and that leaves with its H.", "about": "One reaction of two uncharged molecules in the gas. The first is a precursor for atomic layer or chemical vapour deposition, a fragment of one or the product of its earlier exchanges, and the other a co-reactant, etchant, by-product or radical that it may meet. Such reactions run where doses overlap, and are only analogues of those on a surface. The reaction was listed by rule, so the same pair may react faster in another way, and its molecules may never have been made. Each is taken as a monomer, though some, such as BH3 and many of Al's, dimerise. Formulas show which atoms are joined, and no multiple bonds.", "method": {"program": "PySCF 2.15.1, in Gaussian basis sets with density fitting. Elements beyond Kr have scalar-relativistic core potentials, and lighter ones no relativity.", "search": "The learned potential OrbMol-v2 searched each molecule's shapes, conformers and spins. It sought the path from random guesses with the bonds half made, and by drawing the free molecules together, and followed each saddle down on both sides. Isomers of one complex are taken to interconvert freely.", "structures": "The lowest few forms of each molecule and the lowest path's saddles were relaxed in ωB97X-D3(BJ), in def2-TZVP with def2-SVP on C and H. So were that path's intermediates, and the reactants' complex and the deepest one where the potential binds them by over 34 kJ/mol, in one whole spin. That functional also gave the harmonic vibrations (by finite differences), the dipoles, the Mayer bond orders and the Hirshfeld charges, whose free atoms are spherical, spin-restricted Hartree–Fock ones.", "energies": "Single points on those structures in def2-TZVPD, with no counterpoise correction. ωB97M-V is the main method, and each molecule has the spin that is lowest in it. Open shells are unrestricted, and so is a singlet saddle, pair's complex or molecule with a partly filled d shell, where ωB97X-D3(BJ) finds that lower. Those states were tested for stability only in that functional, from which the others start. The d⁰ molecules of Cr, Ru and Os were tested too, unless a doubt says otherwise, but are taken as open shells only where all four functionals prefer that by 8 kJ/mol or more, since exact exchange favours it. Other singlet molecules are restricted and untested. r²SCAN has no exact exchange, and usually puts barriers too low. Spin–orbit coupling is left out, but for the levels of free O, OH and halogen atoms, which are from separate first-order PBE0 runs in our DFT code.", "CCSD(T)": "On restricted Hartree–Fock orbitals with a frozen core, in def2-TZVPP, plus MP2's change on going to def2-QZVPP. It isn't extrapolated to a complete basis. Transition metals' outer s and p shells, and the d shells of Ga to Br and In to I, are correlated in these valence bases with no counterpoise correction, which overbinds their saddles and complexes (by up to 26 kJ/mol, or 39%, in a few tests in MP2).", "thermal_terms": "Ideal gases at 1 bar, of rigid rotors with unscaled harmonic vibrations, each in one conformer. The entropy of modes under about 100 cm⁻¹ is damped by Grimme's formula. All the methods share these terms.", "rates": "Transition-state theory from the free reactants over each saddle, with Eckart's tunnelling. That is in series with their meeting, as hard spheres 5 Å across, and with the products' parting, by detailed balance with such a meeting (or for a single product, with its falling apart at kT/h). They're forward rates, in the limit of high pressure, with any complex in a steady state. An error of 10 kJ/mol changes one eightfold at 300 °C. The shared entropies' error can be tenfold too, and isn't in the spread."}, "known_errors": ["Against measurements on small molecules, ωB97M-V missed three of our five marks. Its reaction enthalpies are off by 7 kJ/mol on average (8%) in 27 cases with no transition metal, which passed, and by 20 (24%) in 14 with one, which missed. Its 16 rates of abstraction are off threefold on average, which passed. Its 12 other rates are off twentyfold, and their changes between like cases by 106%, which missed. The worst are its only two of transition metals: Ti(NMe2)4 with NH3 is ten million times too slow, for no known reason, and Fe(CO)4 with H2, which changes spin, 20,000 times too fast. Its 20 activation energies are off by 7 kJ/mol (42%), which missed. In that order CCSD(T), which lacks that Ti case, is off by 6%, 16%, elevenfold, eightfold and 21%. Four more cases have no calculated rate. Nearly all the rates are of silanes and germanes, and none is of Mo, W, Ru, Rh or Ir, nor of an exchange between centres, a silylation, an addition to an oxo or a transfer of O.", "In 47 random cases with a rate, most of them small, a separate search from other random starts gave one over ten times higher in 1 (2%), by 300,000 times, and over ten times lower in 2.", "DFT refines only the potential's lowest saddle for a stage, unless that fails. "], "molecules": {"Ru(CH3O)F4": {"spin": "quartet", "other_spins_over_it_kJ_mol": {"doublet": {"ωB97M-V": 33.9, "PW6B95-D3(BJ)": 37.2, "PBE0-D3(BJ)": 45.7, "r²SCAN-D4": 56.8}}, "reacting_bonds": ["Ru–F 1.84 Å, order 0.86"], "charges_e": ["Ru +0.96"], "dipole_D": 3.17, "symmetry_number": 1}, "CH3OH": {"spin": "singlet", "reacting_bonds": ["H–O 0.96 Å, order 0.98"], "dipole_D": 1.78, "symmetry_number": 1}, "Ru(CH3O)2F3": {"spin": "doublet", "other_spins_over_it_kJ_mol": {"quartet": {"ωB97M-V": 5.0, "PW6B95-D3(BJ)": 0.4, "PBE0-D3(BJ)": -7.0, "r²SCAN-D4": -17.1}}, "reacting_bonds": ["Ru–O 1.79 Å, order 1.09"], "charges_e": ["Ru +0.87"], "dipole_D": 3.47, "symmetry_number": 2}, "HF": {"spin": "singlet", "reacting_bonds": ["H–F 0.93 Å, order 0.97"], "dipole_D": 1.9, "symmetry_number": 1}}, "reaction_enthalpy_at_298_K_kJ_mol": {"ωB97M-V": -24.4, "PW6B95-D3(BJ)": -24.5, "PBE0-D3(BJ)": -15.9, "r²SCAN-D4": -3.0, "CCSD(T)": -34.9, "range": "31.9 kJ/mol, 155% of their mean size", "signs": "agree"}, "of_which_zero_point_kJ_mol": -3.8, "reaction_entropy_at_298_K_J_mol_K": -36.3, "ωB97M-V_reaction_free_energy_at_1_bar_kJ_mol": {"100 °C": -10.7, "200 °C": -7.1, "300 °C": -3.6, "400 °C": -0.3}, "paths": [{"whole_spin": "doublet", "tries": 200, "path": "The lowest found. A lower one may exist.", "stages": [{"saddle_between": "the reactants' complex and the products' complex, by descents on the potential, whose saddle is like this one", "imaginary_mode_cm-1": "475i", "enthalpy_over_the_free_reactants_at_298_K_kJ_mol": {"ωB97M-V": -22.5, "PW6B95-D3(BJ)": -22.9, "PBE0-D3(BJ)": -22.1, "r²SCAN-D4": -29.1, "range": "7.0 kJ/mol, 29% of their mean size", "signs": "agree"}, "of_which_zero_point_kJ_mol": -2.8, "entropy_at_298_K_J_mol_K": -185.5, "parting": ["Ru–F 2.14 Å, order 0.40", "H–O 1.33 Å, order 0.32"], "forming": ["Ru–O 1.96 Å, order 0.72", "H–F 1.08 Å, order 0.61"], "charge_on_the_first_reactants_atoms_e": -0.06, "spin_on_them": 0.96, "structure_Å": "Ru 0.00 0.00 0.00; C 2.08 -1.73 -0.69; H 2.19 -1.24 -1.66; H 3.04 -2.11 -0.31; H 1.34 -2.55 -0.78; O 1.60 -0.80 0.27; F -0.82 -1.60 -0.49; F -1.62 1.36 -0.26; F -0.55 -0.21 1.73; F 0.39 0.33 -1.78; C 1.59 2.51 -0.24; H 2.52 2.01 0.09; H 1.52 2.46 -1.34; H 1.60 3.56 0.09; O 0.48 1.86 0.37; H -0.79 1.99 0.01"}]}, {"whole_spin": "quartet", "tries": 168, "path": "The lowest that one search found. A lower one may exist.", "another_search": "Those tries were in two searches, and the other's path is 0.2 powers of ten slower at 300 °C in ωB97M-V.", "stages": [{"no_barrier": "On the potential the free products can fall together into the reactants' complex with no barrier. ωB97X-D3(BJ) single points at 18 places on that approach, from +20 to -88 kJ/mol over those molecules in their lowest spins, show none over 4 kJ/mol, though one between two of them wouldn't show, and that functional and basis tend to bind more than ωB97M-V does."}], "lowest_complexes_found": [{"what": "the reactants' complex", "enthalpy_over_the_free_reactants_at_298_K_kJ_mol": {"ωB97M-V": -132.1, "PW6B95-D3(BJ)": -123.9, "PBE0-D3(BJ)": -122.3, "r²SCAN-D4": -132.1, "range": "9.8 kJ/mol, 8% of their mean size", "signs": "agree"}, "entropy_at_298_K_J_mol_K": -166.9, "parting": ["Ru–F 1.86 Å, order 0.80", "H–O 0.97 Å, order 0.93"], "forming": ["Ru–O 2.13 Å, order 0.39", "H–F 2.35 Å, order 0.00"], "charge_on_the_first_reactants_atoms_e": -0.24, "spin_on_them": 2.99}]}], "rates": {"whole_spin": "quartet", "no_saddle": "The methods enter only by the reaction's free energy, so their agreement says nothing of the rate's error.", "°C": [100, 200, 300, 400], "log10_rate_constant_cm3_per_molecule_and_s": {"ωB97M-V": [-9.4, -9.4, -9.4, -9.5], "PW6B95-D3(BJ)": [-9.4, -9.4, -9.4, -9.5], "PBE0-D3(BJ)": [-9.5, -9.7, -9.8, -9.9], "r²SCAN-D4": [-10.8, -10.8, -10.8, -10.8], "CCSD(T)": [-9.4, -9.3, -9.3, -9.3], "range": [1.4, 1.5, 1.5, 1.5]}, "ωB97M-V_log10_chance_per_collision": [0.0, -0.1, -0.1, -0.2], "ωB97M-V_limited_at_300_°C_by": "the reactants' meeting, so this is only a ceiling, and the need to line up can make the real rate far lower"}, "doubts": ["Some of these results are doubtful; see the notes after them."], "notes_on_the_results": {"doubts": ["Ru(CH3O)2F3 is lower as a quartet in PBE0-D3(BJ) (7 kJ/mol) and r²SCAN-D4 (17 kJ/mol), but every method's values are for the doublet.", "The doublet saddle mixes spins (⟨S²⟩ is 1.55 in ωB97M-V, for 0.75), so one determinant describes it poorly, and nothing was projected out.", "The rate is the quartet path's, which the products in their lowest spins can reach only by a change of spin. That crossing wasn't calculated, and can make it far slower, unless they can first form in that spin at little cost."]}, "run_times": ["search over shapes, conformers and spins, with the learned potential OrbMol-v2, 4 runs (2 to 14 atoms): 12 to 65 s each on 4 vCPUs (AMD EPYC, Intel Xeon).", "ωB97X-D3(BJ) relaxations and vibrations, and single points in four functionals, in PySCF, 2 runs (10 to 14 atoms): 1,200 to 4,645 s each on 8 vCPUs (AMD EPYC).", "ωB97X-D3(BJ) relaxations and vibrations, and single points in four functionals, in PySCF, 2 runs (2 to 6 atoms): 10 to 31 s each on 4 vCPUs (AMD EPYC).", "search for a reaction's path, with the learned potential OrbMol-v2, 4 runs (16 atoms): 391 to 617 s each on 16 vCPUs (AMD EPYC).", "ωB97X-D3(BJ) saddle search and vibrations, and single points in four functionals, in PySCF, 2 runs (16 atoms): 1,922 to 4,748 s each on 8 vCPUs (AMD EPYC).", "ωB97X-D3(BJ) relaxation of a complex, its vibrations, and single points in four functionals, in PySCF, 2 runs (16 atoms): 2,125 to 3,101 s each on 8 vCPUs (AMD EPYC, Intel Xeon).", "ωB97X-D3(BJ) single points along a path, in PySCF (16 atoms): 1,906 s on 8 vCPUs (Intel Xeon).", "CCSD(T) in a triple-zeta basis, and MP2 in that and a quadruple-zeta one, in PySCF, 2 runs (10 to 14 atoms): 5,504 to 16,685 s each on 32 vCPUs (AMD EPYC, Intel Xeon).", "CCSD(T) in a triple-zeta basis, and MP2 in that and a quadruple-zeta one, in PySCF, 2 runs (2 to 6 atoms): 4 to 21 s each on 4 vCPUs (AMD EPYC)."]}